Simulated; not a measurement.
{"formula": "Sr2Ga2SiO7", "space_group": "P2_1", "property": "phonon spectrum", "method": {"name": "harmonic phonons by finite displacements in r²SCAN", "program": "The DFT code for the forces and phonopy 4.13 for the interpolation, with our own scripts for the force constants and sums", "known_error": "In our tests of r²SCAN on insulators without moments, the highest optical frequency at Γ, without any longitudinal shift, was typically 1.3% from the measured one (91 crystals) and the entropy at 298 K 1.2% (62), with nine in ten within about 6 and 4%, but one soft polar mode was 30% too low."}, "notes": ["The force constants are from frozen waves at 8 distinct wavevectors, on a superlattice that is at least 10 Å across.", "The LO–TO splitting is from Born charges and ε∞ found by perturbation theory with r²SCAN.", "The optical frequencies at Γ are without the shift of the longitudinal modes.", "The sums over the modes are given whether or not the crystal survives to each temperature, and leave out anharmonicity and thermal expansion.", "An instability between the calculated wavevectors could be missed, as could a weak one to a uniform strain.", "The Debye temperature is that of a Debye spectrum with the same mean frequency, and can lie far from the usual one, which rests on the sound waves.", "The dispersion's lines are in the reciprocal axes of the conventional cell, and run from Γ up to the wave that doubles the primitive cell. A point with * is interpolated, which is least sure for the lowest branches, and can make a real mode imaginary. At ζ = 0 the longitudinal modes have their shift for that direction.", "Wavevectors q are in the reciprocal axes of the conventional cell.", "The remaining notes are on the crystal's structure and ground state.", "The gap in r²SCAN is typically 20 to 30% too narrow, by our tests."], "values": {"has_imaginary_modes": false, "highest_frequency_cm-1": 1034, "optical_frequencies_at_gamma_cm-1": [72, 80, 86, 90, 115, 119, 122, 127, 131, 132, 135, 144, 147, 158, 171, 172, 179, 182, 186, 190, 192, 202, 218, 219, 224, 227, 233, 237, 248, 261, 272, 275, 275, 288, 307, 309, 324, 336, 336, 356, 378, 454, 460, 477, 490, 501, 506, 511, 520, 544, 551, 553, 566, 620, 621, 659, 683, 697, 698, 719, 725, 848, 865, 876, 911, 931, 932, 995, 996], "highest_longitudinal_frequency_at_gamma_cm-1": 1032, "frequencies_at_zone_boundary_cm-1": {"q = (0, 0, 1/2)": [51, 56, 68, 69, 84, 94, 108, 110, 112, 115, 121, 127, 140, 141, 146, 148, 154, 159, 172, 174, 182, 184, 193, 197, 199, 212, 220, 222, 224, 239, 241, 251, 260, 264, 265, 290, 299, 303, 308, 331, 333, 346, 384, 409, 454, 462, 478, 496, 504, 506, 517, 520, 544, 548, 554, 567, 619, 621, 661, 694, 699, 701, 728, 742, 849, 871, 878, 917, 937, 955, 996, 999], "q = (0, 1/2, 0)": [55, 55, 67, 67, 93, 93, 108, 108, 113, 113, 121, 121, 141, 141, 149, 149, 154, 154, 175, 175, 183, 183, 199, 199, 203, 203, 219, 219, 234, 234, 242, 242, 262, 262, 279, 279, 300, 300, 319, 319, 353, 353, 382, 382, 461, 461, 488, 488, 506, 506, 518, 518, 545, 545, 561, 561, 620, 620, 684, 684, 699, 699, 725, 725, 864, 864, 895, 895, 950, 950, 996, 996], "q = (1/2, 0, 0)": [68, 69, 79, 88, 90, 93, 95, 100, 110, 118, 118, 121, 125, 138, 142, 146, 152, 156, 158, 165, 171, 179, 183, 195, 201, 211, 216, 223, 224, 230, 240, 253, 272, 274, 279, 281, 293, 300, 316, 321, 338, 345, 346, 349, 461, 463, 479, 486, 496, 518, 521, 532, 542, 555, 560, 561, 618, 633, 660, 681, 702, 715, 721, 738, 851, 865, 878, 902, 931, 932, 1004, 1034], "q = (1/2, 0, 1/2)": [72, 79, 83, 90, 100, 100, 102, 105, 112, 115, 122, 123, 127, 131, 134, 137, 157, 158, 158, 162, 175, 184, 184, 195, 199, 199, 217, 223, 226, 226, 231, 240, 261, 264, 276, 295, 298, 308, 316, 319, 342, 345, 352, 360, 459, 461, 476, 487, 496, 519, 522, 537, 543, 549, 556, 568, 617, 628, 661, 689, 705, 705, 724, 740, 853, 867, 879, 904, 932, 936, 1004, 1026], "q = (1/2, 1/2, 1/2)": [73, 73, 82, 82, 93, 93, 101, 101, 117, 117, 122, 122, 133, 133, 142, 142, 151, 151, 176, 176, 186, 186, 192, 192, 194, 194, 203, 203, 223, 223, 242, 242, 252, 252, 291, 291, 310, 310, 320, 320, 332, 332, 360, 360, 460, 460, 482, 482, 503, 503, 536, 536, 549, 549, 561, 561, 622, 622, 670, 670, 707, 707, 734, 734, 863, 863, 890, 890, 937, 937, 1013, 1013], "q = (0, 1/2, 1/2)": [73, 73, 82, 82, 88, 88, 94, 94, 110, 110, 120, 120, 137, 137, 150, 150, 161, 161, 176, 176, 184, 184, 196, 196, 202, 202, 210, 210, 231, 231, 246, 246, 254, 254, 289, 289, 296, 296, 321, 321, 350, 350, 388, 388, 456, 456, 491, 491, 505, 505, 520, 520, 545, 545, 562, 562, 620, 620, 674, 674, 699, 699, 737, 737, 865, 865, 891, 891, 951, 951, 995, 995], "q = (1/2, 1/2, 0)": [79, 79, 86, 86, 97, 97, 106, 106, 114, 114, 121, 121, 129, 129, 132, 132, 157, 157, 164, 164, 180, 180, 191, 191, 202, 202, 209, 209, 222, 222, 245, 245, 265, 265, 283, 283, 306, 306, 323, 323, 334, 334, 354, 354, 463, 463, 482, 482, 504, 504, 534, 534, 547, 547, 560, 560, 623, 623, 674, 674, 706, 706, 730, 730, 861, 861, 890, 890, 935, 935, 1016, 1016]}, "dispersion_cm-1": {"(ζ, 0, 0)": {"ζ = 0": [0, 0, 0, 72, 81, 86, 90, 115, 119, 122, 127, 131, 132, 136, 144, 147, 166, 171, 172, 179, 185, 186, 190, 201, 202, 219, 222, 224, 229, 233, 248, 254, 261, 275, 275, 284, 288, 307, 311, 325, 336, 336, 356, 379, 454, 461, 477, 490, 501, 506, 511, 536, 544, 552, 553, 572, 621, 639, 659, 683, 698, 719, 725, 726, 848, 866, 876, 912, 932, 933, 995, 1031], "ζ = 1/4*": [44, 45, 72, 84, 88, 90, 93, 108, 110, 113, 124, 126, 134, 138, 141, 146, 152, 161, 168, 170, 173, 176, 195, 197, 206, 214, 219, 222, 230, 233, 246, 254, 267, 274, 278, 281, 291, 302, 313, 322, 334, 343, 353, 365, 456, 463, 477, 488, 497, 514, 516, 534, 544, 552, 555, 569, 619, 636, 659, 682, 700, 718, 720, 734, 850, 865, 877, 907, 932, 932, 999, 1032], "ζ = 1/2": [68, 69, 79, 88, 90, 93, 95, 100, 110, 118, 118, 121, 125, 138, 142, 146, 152, 156, 158, 165, 171, 179, 183, 195, 201, 211, 216, 223, 224, 230, 240, 253, 272, 274, 279, 281, 293, 300, 316, 321, 338, 345, 346, 349, 461, 463, 479, 486, 496, 518, 521, 532, 542, 555, 560, 561, 618, 633, 660, 681, 702, 715, 721, 738, 851, 865, 878, 902, 931, 932, 1004, 1034]}, "(0, ζ, 0)": {"ζ = 0": [0, 0, 0, 72, 80, 86, 90, 117, 122, 122, 131, 131, 132, 135, 146, 149, 158, 172, 172, 179, 182, 186, 190, 192, 204, 218, 220, 226, 227, 233, 237, 261, 267, 272, 275, 280, 289, 309, 320, 324, 336, 354, 378, 385, 460, 464, 483, 490, 501, 508, 514, 520, 544, 551, 553, 566, 620, 621, 683, 684, 697, 701, 719, 732, 860, 865, 891, 911, 931, 960, 996, 997], "ζ = 1/4*": [30, 38, 62, 72, 79, 82, 100, 109, 119, 119, 128, 129, 132, 136, 147, 153, 156, 166, 169, 181, 181, 186, 190, 195, 206, 215, 216, 222, 230, 233, 238, 253, 261, 269, 279, 279, 299, 306, 311, 327, 341, 357, 379, 384, 461, 463, 485, 490, 503, 508, 515, 519, 543, 549, 556, 565, 620, 621, 683, 684, 697, 700, 721, 730, 862, 865, 891, 904, 939, 958, 996, 996], "ζ = 1/2": [55, 55, 67, 67, 93, 93, 108, 108, 113, 113, 121, 121, 141, 141, 149, 149, 154, 154, 175, 175, 183, 183, 199, 199, 203, 203, 219, 219, 234, 234, 242, 242, 262, 262, 279, 279, 300, 300, 319, 319, 353, 353, 382, 382, 461, 461, 488, 488, 506, 506, 518, 518, 545, 545, 561, 561, 620, 620, 684, 684, 699, 699, 725, 725, 864, 864, 895, 895, 950, 950, 996, 996]}, "(0, 0, ζ)": {"ζ = 0": [0, 0, 0, 72, 80, 86, 94, 115, 119, 123, 127, 132, 134, 139, 144, 147, 159, 171, 172, 179, 182, 186, 190, 193, 202, 219, 223, 224, 228, 233, 248, 257, 261, 272, 275, 283, 288, 307, 315, 324, 336, 356, 360, 409, 454, 465, 477, 495, 506, 506, 511, 522, 544, 551, 553, 567, 621, 621, 659, 695, 698, 702, 725, 743, 848, 872, 876, 923, 932, 955, 995, 1001], "ζ = 1/4*": [31, 38, 60, 68, 79, 88, 103, 109, 115, 118, 128, 130, 132, 139, 146, 150, 159, 165, 169, 175, 183, 188, 193, 195, 202, 213, 222, 223, 225, 234, 247, 251, 263, 264, 272, 288, 294, 301, 317, 326, 335, 345, 376, 409, 454, 463, 478, 495, 505, 507, 514, 521, 544, 549, 554, 567, 620, 621, 660, 695, 699, 702, 727, 743, 848, 872, 877, 919, 935, 955, 995, 1000], "ζ = 1/2": [51, 56, 68, 69, 84, 94, 108, 110, 112, 115, 121, 127, 140, 141, 146, 148, 154, 159, 172, 174, 182, 184, 193, 197, 199, 212, 220, 222, 224, 239, 241, 251, 260, 264, 265, 290, 299, 303, 308, 331, 333, 346, 384, 409, 454, 462, 478, 496, 504, 506, 517, 520, 544, 548, 554, 567, 619, 621, 661, 694, 699, 701, 728, 742, 849, 871, 878, 917, 937, 955, 996, 999]}}, "density_of_states": {"bin_width_cm-1": 100, "percent_of_modes": [9, 25, 17, 10, 6, 10, 6, 5, 5, 4, 2]}, "mean_frequency_cm-1": 384, "mean_frequency_by_element_cm-1": {"Sr": 134, "Ga": 254, "Si": 587, "O": 464}, "debye_temperature_of_the_mean_frequency_K": 737, "widest_gap_cm-1": 105, "branch_groups": [{"branches": 44, "range_cm-1": [0, 409], "kinetic_energy_percent": {"O": 46, "Sr": 27, "Ga": 23}}, {"branches": 2, "range_cm-1": [453, 465], "kinetic_energy_percent": {"O": 87, "Si": 10}}, {"branches": 10, "range_cm-1": [475, 574], "kinetic_energy_percent": {"O": 76, "Ga": 12, "Si": 12}}, {"branches": 2, "range_cm-1": [614, 639], "kinetic_energy_percent": {"O": 82, "Si": 12}}, {"branches": 6, "range_cm-1": [659, 743], "kinetic_energy_percent": {"O": 88, "Ga": 11}}, {"branches": 4, "range_cm-1": [848, 923], "kinetic_energy_percent": {"O": 78, "Si": 21}}, {"branches": 2, "range_cm-1": [931, 960], "kinetic_energy_percent": {"O": 72, "Si": 28}}, {"branches": 2, "range_cm-1": [994, 1034], "kinetic_energy_percent": {"O": 55, "Si": 45}}], "zero_point_energy_meV_per_atom": 71.5, "vibrational_free_energy_meV_per_atom": {"50 K": 71, "100 K": 69, "200 K": 59, "298 K": 42, "600 K": -47, "1000 K": -218}, "vibrational_entropy_J_per_K_mol_atoms": {"50 K": 1.5, "100 K": 5.6, "200 K": 13.7, "298 K": 20.4, "600 K": 34.9, "1000 K": 46.9}, "isochoric_heat_capacity_J_per_K_mol_atoms": {"50 K": 3.5, "100 K": 8.6, "200 K": 14.9, "298 K": 18.4, "600 K": 22.7, "1000 K": 24.0}, "isochoric_specific_heat_at_298_K_J_per_g_K": 0.486, "mean_on_site_force_constant_N_per_m": {"Sr": 112, "Ga": 391, "Si": 738, "O": 264}, "rms_displacement_along_one_axis_at_298_K_Å": {"Sr": 0.088, "Ga": 0.073, "Si": 0.07, "O": 0.094}, "rms_displacement_along_one_axis_at_0_K_Å": {"Sr": 0.041, "Ga": 0.038, "Si": 0.042, "O": 0.058}, "rms_displacement_by_axis_at_298_K_Å": {"Sr": {"a": 0.084, "b": 0.089, "c": 0.091}, "Ga": {"a": 0.076, "b": 0.072, "c": 0.071}, "Si": {"a": 0.07, "b": 0.07, "c": 0.07}, "O": {"a": 0.086, "b": 0.097, "c": 0.097}}}, "structure": {"cell": {"a": 5.315, "b": 7.971, "c": 7.98, "beta": 90.33}, "sites": [["Sr", "2a", -0.0002, 0, 0.4043], ["Sr", "2a", 0.0168, 0.3218, 0.0779], ["Ga", "2a", 0.4714, 0.5239, 0.893], ["Ga", "2a", 0.4982, 0.6654, 0.2556], ["Si", "2a", 0.4515, 0.8078, 0.6088], ["O", "2a", 0.194, 0.0238, 0.1134], ["O", "2a", 0.2477, 0.3069, 0.3954], ["O", "2a", 0.2985, 0.3342, 0.8189], ["O", "2a", 0.3015, 0.5823, 0.087], ["O", "2a", 0.3097, 0.7487, 0.433], ["O", "2a", 0.3195, 0.9904, 0.6499], ["O", "2a", 0.3288, 0.6826, 0.7486]], "relaxed_in": "r²SCAN", "starting_structure": "a guess, made by putting other elements into another crystal's structure, and relaxing or resizing it with learned potentials"}, "ground_state": {"method": "r²SCAN", "program": "dft", "energy_above_hull_meV_per_atom": 0, "magnetic_order": "none"}, "notes_on_the_results": {"notes": ["The zone's boundary is listed only where a wave doubles the cell. The softest mode there has 42% of its kinetic energy on Sr, 34% on O and 16% on Ga. O moves furthest."]}, "run_times": {"this_property": ["r²SCAN single point, 73 runs (24 atoms, 32 k-points): 25 to 47 s each on 4 vCPUs (Intel Xeon), summing to 40 min.", "r²SCAN single point, 252 runs (48 atoms, 16 k-points): 9 to 46 s each on 16 vCPUs, summing to 62 min.", "r²SCAN DFPT permittivity and Born charges with their ground state (24 atoms, 24 k-points, further k-points of its own for the field's response): 27 s on 16 vCPUs (AMD EPYC).", "phonopy, phonon spectrum and thermal properties from given force constants (24 atoms): 15 s on 4 vCPUs (Intel Xeon).", "phonopy, phonon density of states from given force constants (24 atoms): 5 s on 4 vCPUs (Intel Xeon).", "phonopy, phonon dispersion from given force constants (24 atoms): 2 s on 4 vCPUs (Intel Xeon).", "Together these used 19 vCPU-hours."]}}